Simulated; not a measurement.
{"series": "Thermal ALD from Mo(CH2CHCH2)Cp(CO)2 and HCOOH", "what_changes": "the film or its face", "about": "These values are gathered from the members' own records, and the series may have further members that aren't given here. A pair of members is compared in the methods that have both. The methods disagree on it if two put it in opposite orders, each by more than any stated margin, and it's otherwise too close to tell if one is within that margin. Signs are counted likewise. A percentage is null where the mean size is within the margin. Agreement between methods doesn't show that they're right.", "quantities": [{"quantity": "the lowest temperature at which the film grows, limited or not, in K", "methods_and_checks": ["Our own mean-field simulations of thermal ALD on one face of the film, every 25 °C from 50 to 650 °C, with rate constants from plane-wave DFT: rev-vdW-DF2's structures and vibrations, and each functional's single points. Doses are 10 Pa of the precursor for 2 s and 100 Pa of each co-reactant for 10 s. optB88-vdW is close kin to rev-vdW-DF2, and RPBE has no dispersion, which can give a molecule a false barrier to landing. The model has only the film's own surface and buries free carbon only where a quantity says so, so it can miss the decomposition that ends a real window. It assumes that by-products never return, so that an uphill cycle can run, that a dose of Si or B limits itself, and that just one layer of a compound film can react in a cycle, and mixes freely. It also assumes that H and a co-reactant's own species don't crowd the precursor's, though in DFT's layers they do. Many windows rest on that, so a note gives rev-vdW-DF2's value with shared crowding where it differs. Each cycle has its own list of steps, whose choice can change a carbon-bearing precursor's growth hundreds of times, and decide whether there is any. A full layer can jam, since a step's products need their whole size in it, which can give a false lack of growth. Growth can be very sensitive to those sizes: making one residue 7% smaller cut one cycle's a hundredfold, and giving fragments that differ only in H their own sizes, in place of one, moved some onsets by over 200 K, in several functionals alike. Growth counts as the film's where it's near its composition, the precursor doesn't go on depositing with its residues, and no one foreign solid stays favoured, with over one atom a nm² of its foreign elements on the face, through all the doses (in unlimited growth, the precursor's) of the last cycle, or of most of the last ones where they swing. One usually is after some dose, so a real film may be impure. Growth doesn't count as self-limited where a longer dose of the precursor, or of a co-reactant with Al or Zn, was found to raise the deposit steeply, to several layers. All four functionals put every checked deposition from a halide, a carbonyl or RuO4 too far uphill, by about half of its enthalpy's mean size, so a lack of growth, or etching, may be false even where they agree. This model missed our pass mark against published processes (70% of each outcome right, and temperatures within 50 K, better than guessing their median and 75% in order). So did an earlier version, whose cases guided its changes. It ran at its own doses, on flat faces, and is fitted to no case, but wasn't built blind to any. Growth counted, self-limited or not, at any temperature that the paper tried, unless one foreign solid stayed favoured. The figures are rev-vdW-DF2's. Its new cases are too few for a pass. Of 6 processes that grew the metal, it grew it in 3, but all of those are just old cases with one more dose. In 6 that grew an oxide or a nitride, it grew no metal, but nothing else either. For 7 precursors, its temperatures of decomposition were a mean 219 K from the published ones (42% of the absolute temperature; +162 K with its sign), or 120 K (23%; +40 K) if their carbon can become graphite, against 85 K for guessing their median. Many of the published ones are only upper bounds, and one is disputed. On the old cases, which are no test of the changes, it grew the metal in 19 of the 24 that did (RPBE in 4, and rev-vdW-DF2 in 2 if every adsorbate crowds every other), and wrongly in 3 of the 11 that didn't. It was off by 78 K (16%; +58 K) in 18 lowest reported temperatures of growth, against 47 K for guessing, and by 267 K (50%; +255 K) in 8 of decomposition, or 126 K (24%; +37 K) with graphite, against 86 K. Temperatures outside 50 to 650 °C count as those ends, and without graphite 9 of the 15 precursors didn't decompose below 650 °C. Most of the processes that grew the metal burn the ligands of Ru, Rh or Ir, and none confirms the model's growth from a chloride, or of a silicide or an aluminide. The model also missed our pass mark on published processes for Co, Cu, Ni, Pt, W and four nitrides, with no silicide or aluminide among them. They were listed beforehand, but the model was then changed after runs on closely related cycles, and a few weren't calculated. In rev-vdW-DF2 it grew the metal in 13 of 15 that did (7 if every adsorbate crowds every other, and 4 in RPBE), though two of those were only a Cu precursor's own decomposition. The count stayed at 13 until more of nitrogen's steps were added, which made it 14, but that came after these results had been seen, so the gain is no test. It grew the metal in just 2 of 12 more that had been set aside as poorer tests. It grew a conducting nitride in 2 of 10 that did, and only from 450 °C. Of 28 that gave an oxide, another nitride or nothing, it wrongly grew the conductor in 11 (4 with that crowding), and nothing in 14. With O₂ or O₃ as the only co-reactant, all 12 processes of Co, Cu, Ni and W really gave oxides, but it gave the metal in 7. It was off by a mean 122 K (23% of the absolute temperature; +89 K with its sign) in 11 lowest reported temperatures of growth, most of all on the nitrides, against 79 K for guessing their median. In 11 temperatures of decomposition, many only bounds and none on Cu or Ni, it was off by 264 K (51%; +264 K), or 135 K (26%; +84 K) with graphite, against 66 K. Those figures count as 650 °C the 2 that didn't grow below that, and the 7 that didn't decompose (1 with graphite)."], "members": [{"member": "Mo(110)", "note": "With shared crowding, none. The cycles already deposit from 673 K in r²SCAN+rVV10 (solid MoO2), and only the favouring of that solid keeps this from counting. How much of it would form wasn't calculated. At 475 °C rev-vdW-DF2 favours solid C after Mo(CH2CHCH2)Cp(CO)2, by 0.65 eV an atom; and MoO2 after HCOOH, by 0.63 eV an atom. The model keeps such atoms on top, for another dose to remove, so a real film may be less pure, or that solid. As the precursor lands, a ligand already lets go of much of its hold on the metal, so its binding includes that, and its first barriers aren't those of the whole molecule. Whether a search finds such a form is partly chance, and can make similar precursors' binding differ by over 2 eV. The precursor's carbon has no sink in the model's main runs, so any that stays shuts the face, and limits the growth by assumption. A lack of deposition by the precursor alone, or a window's upper end, is therefore no sign that it's stable. In the other limit, if its carbon can also become graphite with no barrier, which may be too easy, the precursor alone first goes on depositing at 525 °C in rev-vdW-DF2. Only bare C atoms and chains become graphite, so any other fragments can jam the face, and delay that by over 100 K. At 375 °C in r²SCAN+rVV10, where no growth is given, Mo starts to deposit within 200 more cycles, though perhaps not as the pure film. A functional was run so long at one temperature at most, so growth may start late at others too. Near or below the simulated amounts of O*, DFT's layers rebuild the face or react, so their saturation is unsure, and a real face may go on reacting.", "rev-vdW-DF2": 748.0, "r²SCAN+rVV10": 698.0, "optB88-vdW": 798.0, "RPBE": 648.0}, {"member": "Mo(111)", "note": "With shared crowding, none. The cycles already deposit from 473 K in rev-vdW-DF2 (solid MoC), 498 K in r²SCAN+rVV10 (solid MoO2), 448 K in optB88-vdW (solid MoO2) and 473 K in RPBE (solid Mo2C), and only the favouring of that solid keeps this from counting. How much of it would form wasn't calculated. As the precursor lands, a ligand already lets go of much of its hold on the metal, so its binding includes that, and its first barriers aren't those of the whole molecule. Whether a search finds such a form is partly chance, and can make similar precursors' binding differ by over 2 eV. The precursor's carbon has no sink in the model's main runs, so any that stays shuts the face, and limits the growth by assumption. A lack of deposition by the precursor alone, or a window's upper end, is therefore no sign that it's stable. In the other limit, if its carbon can also become graphite with no barrier, which may be too easy, the precursor alone first goes on depositing at 150 °C in rev-vdW-DF2. Only bare C atoms and chains become graphite, so any other fragments can jam the face, and delay that by over 100 K. At 175 to 200 °C in rev-vdW-DF2; 200 to 275 °C in r²SCAN+rVV10; 175 °C in optB88-vdW the cycles don't settle, but swing, and their mean is given. Such swings need the model's uniform layer, and may not be real. Near or below the simulated amounts of O*, DFT's layers rebuild the face or react, so their saturation is unsure, and a real face may go on reacting.", "rev-vdW-DF2": 823.0, "r²SCAN+rVV10": 823.0, "optB88-vdW": 873.0, "RPBE": 673.0}, {"member": "Mo(321)", "note": "With shared crowding, none. The cycles already deposit from 598 K in r²SCAN+rVV10 (solid MoO2), and only the favouring of that solid keeps this from counting. How much of it would form wasn't calculated. At 375 °C rev-vdW-DF2 favours solid C after Mo(CH2CHCH2)Cp(CO)2, by 0.56 eV an atom; and MoO2 after HCOOH, by 0.59 eV an atom. The model keeps such atoms on top, for another dose to remove, so a real film may be less pure, or that solid. In the model all sites are alike, and each fragment and top has the best place that was found, so on this face every site can act as the step's edge, and the terraces have no paths of their own. As the precursor lands, a ligand already lets go of much of its hold on the metal, so its binding includes that, and its first barriers aren't those of the whole molecule. Whether a search finds such a form is partly chance, and can make similar precursors' binding differ by over 2 eV. The precursor's carbon has no sink in the model's main runs, so any that stays shuts the face, and limits the growth by assumption. A lack of deposition by the precursor alone, or a window's upper end, is therefore no sign that it's stable. In the other limit, if its carbon can also become graphite with no barrier, which may be too easy, the precursor alone first goes on depositing at 150 °C in rev-vdW-DF2. Only bare C atoms and chains become graphite, so any other fragments can jam the face, and delay that by over 100 K. At 325 °C in optB88-vdW, where no growth is given, Mo starts to deposit within 200 more cycles, though perhaps not as the pure film. A functional was run so long at one temperature at most, so growth may start late at others too. Near or below the simulated amounts of C* and O*, DFT's layers rebuild the face or react, so their saturation is unsure, and a real face may go on reacting.", "rev-vdW-DF2": 598.0, "r²SCAN+rVV10": 623.0, "optB88-vdW": 623.0, "RPBE": 698.0}], "agreement": {"margin": 25.0, "all methods but RPBE": {"on_each_member's_sign": {"agree": 3, "disagree": 0}, "on_each_pair's_order": {"agree": 3, "disagree": 0}}, "all methods": {"on_each_member's_sign": {"agree": 3, "disagree": 0}, "on_each_pair's_order": {"agree": 0, "disagree": 1, "too_close_to_tell": 2}}, "r²SCAN+rVV10 against rev-vdW-DF2": {"on_each_member's_sign": {"agree": 3, "disagree": 0}, "on_each_pair's_order": {"agree": 3, "disagree": 0}, "mean_difference": -8.33, "mean_absolute_difference_as_percent_of_the_mean_size": 3.5, "mean_absolute_difference_in_changes_between_members_as_percent_of_their_mean_size": 33.3}, "optB88-vdW against rev-vdW-DF2": {"on_each_member's_sign": {"agree": 3, "disagree": 0}, "on_each_pair's_order": {"agree": 3, "disagree": 0}, "mean_difference": 41.7, "mean_absolute_difference_as_percent_of_the_mean_size": 5.8, "mean_absolute_difference_in_changes_between_members_as_percent_of_their_mean_size": 11.1}, "RPBE against rev-vdW-DF2": {"on_each_member's_sign": {"agree": 3, "disagree": 0}, "on_each_pair's_order": {"agree": 0, "disagree": 1, "too_close_to_tell": 2}, "mean_difference": -50.0, "mean_absolute_difference_as_percent_of_the_mean_size": 16.1, "mean_absolute_difference_in_changes_between_members_as_percent_of_their_mean_size": 111.1}}}, {"quantity": "the lowest temperature at which one dose of the precursor by itself leaves a C atom a nm² in broken ligands, in K", "methods_and_checks": ["Our own mean-field simulations of thermal ALD on one face of the film, every 25 °C from 50 to 650 °C, with rate constants from plane-wave DFT: rev-vdW-DF2's structures and vibrations, and each functional's single points. Doses are 10 Pa of the precursor for 2 s and 100 Pa of each co-reactant for 10 s. optB88-vdW is close kin to rev-vdW-DF2, and RPBE has no dispersion, which can give a molecule a false barrier to landing. The model has only the film's own surface and buries free carbon only where a quantity says so, so it can miss the decomposition that ends a real window. It assumes that by-products never return, so that an uphill cycle can run, that a dose of Si or B limits itself, and that just one layer of a compound film can react in a cycle, and mixes freely. It also assumes that H and a co-reactant's own species don't crowd the precursor's, though in DFT's layers they do. Many windows rest on that, so a note gives rev-vdW-DF2's value with shared crowding where it differs. Each cycle has its own list of steps, whose choice can change a carbon-bearing precursor's growth hundreds of times, and decide whether there is any. A full layer can jam, since a step's products need their whole size in it, which can give a false lack of growth. Growth can be very sensitive to those sizes: making one residue 7% smaller cut one cycle's a hundredfold, and giving fragments that differ only in H their own sizes, in place of one, moved some onsets by over 200 K, in several functionals alike. Growth counts as the film's where it's near its composition, the precursor doesn't go on depositing with its residues, and no one foreign solid stays favoured, with over one atom a nm² of its foreign elements on the face, through all the doses (in unlimited growth, the precursor's) of the last cycle, or of most of the last ones where they swing. One usually is after some dose, so a real film may be impure. Growth doesn't count as self-limited where a longer dose of the precursor, or of a co-reactant with Al or Zn, was found to raise the deposit steeply, to several layers. All four functionals put every checked deposition from a halide, a carbonyl or RuO4 too far uphill, by about half of its enthalpy's mean size, so a lack of growth, or etching, may be false even where they agree. This model missed our pass mark against published processes (70% of each outcome right, and temperatures within 50 K, better than guessing their median and 75% in order). So did an earlier version, whose cases guided its changes. It ran at its own doses, on flat faces, and is fitted to no case, but wasn't built blind to any. Growth counted, self-limited or not, at any temperature that the paper tried, unless one foreign solid stayed favoured. The figures are rev-vdW-DF2's. Its new cases are too few for a pass. Of 6 processes that grew the metal, it grew it in 3, but all of those are just old cases with one more dose. In 6 that grew an oxide or a nitride, it grew no metal, but nothing else either. For 7 precursors, its temperatures of decomposition were a mean 219 K from the published ones (42% of the absolute temperature; +162 K with its sign), or 120 K (23%; +40 K) if their carbon can become graphite, against 85 K for guessing their median. Many of the published ones are only upper bounds, and one is disputed. On the old cases, which are no test of the changes, it grew the metal in 19 of the 24 that did (RPBE in 4, and rev-vdW-DF2 in 2 if every adsorbate crowds every other), and wrongly in 3 of the 11 that didn't. It was off by 78 K (16%; +58 K) in 18 lowest reported temperatures of growth, against 47 K for guessing, and by 267 K (50%; +255 K) in 8 of decomposition, or 126 K (24%; +37 K) with graphite, against 86 K. Temperatures outside 50 to 650 °C count as those ends, and without graphite 9 of the 15 precursors didn't decompose below 650 °C. Most of the processes that grew the metal burn the ligands of Ru, Rh or Ir, and none confirms the model's growth from a chloride, or of a silicide or an aluminide. The model also missed our pass mark on published processes for Co, Cu, Ni, Pt, W and four nitrides, with no silicide or aluminide among them. They were listed beforehand, but the model was then changed after runs on closely related cycles, and a few weren't calculated. In rev-vdW-DF2 it grew the metal in 13 of 15 that did (7 if every adsorbate crowds every other, and 4 in RPBE), though two of those were only a Cu precursor's own decomposition. The count stayed at 13 until more of nitrogen's steps were added, which made it 14, but that came after these results had been seen, so the gain is no test. It grew the metal in just 2 of 12 more that had been set aside as poorer tests. It grew a conducting nitride in 2 of 10 that did, and only from 450 °C. Of 28 that gave an oxide, another nitride or nothing, it wrongly grew the conductor in 11 (4 with that crowding), and nothing in 14. With O₂ or O₃ as the only co-reactant, all 12 processes of Co, Cu, Ni and W really gave oxides, but it gave the metal in 7. It was off by a mean 122 K (23% of the absolute temperature; +89 K with its sign) in 11 lowest reported temperatures of growth, most of all on the nitrides, against 79 K for guessing their median. In 11 temperatures of decomposition, many only bounds and none on Cu or Ni, it was off by 264 K (51%; +264 K), or 135 K (26%; +84 K) with graphite, against 66 K. Those figures count as 650 °C the 2 that didn't grow below that, and the 7 that didn't decompose (1 with graphite)."], "members": [{"member": "Mo(110)", "note": "Perhaps lower in rev-vdW-DF2, r²SCAN+rVV10, optB88-vdW and RPBE. As the precursor lands, a ligand already lets go of much of its hold on the metal, so its binding includes that, and its first barriers aren't those of the whole molecule. Whether a search finds such a form is partly chance, and can make similar precursors' binding differ by over 2 eV. The precursor's carbon has no sink in the model's main runs, so any that stays shuts the face, and limits the growth by assumption. A lack of deposition by the precursor alone, or a window's upper end, is therefore no sign that it's stable. In the other limit, if its carbon can also become graphite with no barrier, which may be too easy, the precursor alone first goes on depositing at 525 °C in rev-vdW-DF2. Only bare C atoms and chains become graphite, so any other fragments can jam the face, and delay that by over 100 K. Near or below the simulated amounts of O*, DFT's layers rebuild the face or react, so their saturation is unsure, and a real face may go on reacting.", "rev-vdW-DF2": 323.0, "r²SCAN+rVV10": 323.0, "optB88-vdW": 323.0, "RPBE": 323.0}, {"member": "Mo(111)", "note": "Perhaps lower in rev-vdW-DF2, r²SCAN+rVV10, optB88-vdW and RPBE. As the precursor lands, a ligand already lets go of much of its hold on the metal, so its binding includes that, and its first barriers aren't those of the whole molecule. Whether a search finds such a form is partly chance, and can make similar precursors' binding differ by over 2 eV. The precursor's carbon has no sink in the model's main runs, so any that stays shuts the face, and limits the growth by assumption. A lack of deposition by the precursor alone, or a window's upper end, is therefore no sign that it's stable. In the other limit, if its carbon can also become graphite with no barrier, which may be too easy, the precursor alone first goes on depositing at 150 °C in rev-vdW-DF2. Only bare C atoms and chains become graphite, so any other fragments can jam the face, and delay that by over 100 K. Near or below the simulated amounts of O*, DFT's layers rebuild the face or react, so their saturation is unsure, and a real face may go on reacting.", "rev-vdW-DF2": 323.0, "r²SCAN+rVV10": 323.0, "optB88-vdW": 323.0, "RPBE": 323.0}, {"member": "Mo(321)", "note": "Perhaps lower in rev-vdW-DF2, r²SCAN+rVV10, optB88-vdW and RPBE. In the model all sites are alike, and each fragment and top has the best place that was found, so on this face every site can act as the step's edge, and the terraces have no paths of their own. As the precursor lands, a ligand already lets go of much of its hold on the metal, so its binding includes that, and its first barriers aren't those of the whole molecule. Whether a search finds such a form is partly chance, and can make similar precursors' binding differ by over 2 eV. The precursor's carbon has no sink in the model's main runs, so any that stays shuts the face, and limits the growth by assumption. A lack of deposition by the precursor alone, or a window's upper end, is therefore no sign that it's stable. In the other limit, if its carbon can also become graphite with no barrier, which may be too easy, the precursor alone first goes on depositing at 150 °C in rev-vdW-DF2. Only bare C atoms and chains become graphite, so any other fragments can jam the face, and delay that by over 100 K. Near or below the simulated amounts of C* and O*, DFT's layers rebuild the face or react, so their saturation is unsure, and a real face may go on reacting.", "rev-vdW-DF2": 323.0, "r²SCAN+rVV10": 323.0, "optB88-vdW": 323.0, "RPBE": 323.0}], "agreement": {"margin": 25.0, "all methods but RPBE": {"on_each_member's_sign": {"agree": 3, "disagree": 0}, "on_each_pair's_order": {"agree": 0, "disagree": 0, "too_close_to_tell": 3}}, "all methods": {"on_each_member's_sign": {"agree": 3, "disagree": 0}, "on_each_pair's_order": {"agree": 0, "disagree": 0, "too_close_to_tell": 3}}, "r²SCAN+rVV10 against rev-vdW-DF2": {"on_each_member's_sign": {"agree": 3, "disagree": 0}, "on_each_pair's_order": {"agree": 0, "disagree": 0, "too_close_to_tell": 3}, "mean_difference": 0.0, "mean_absolute_difference_as_percent_of_the_mean_size": 0.0, "mean_absolute_difference_in_changes_between_members_as_percent_of_their_mean_size": null}, "optB88-vdW against rev-vdW-DF2": {"on_each_member's_sign": {"agree": 3, "disagree": 0}, "on_each_pair's_order": {"agree": 0, "disagree": 0, "too_close_to_tell": 3}, "mean_difference": 0.0, "mean_absolute_difference_as_percent_of_the_mean_size": 0.0, "mean_absolute_difference_in_changes_between_members_as_percent_of_their_mean_size": null}, "RPBE against rev-vdW-DF2": {"on_each_member's_sign": {"agree": 3, "disagree": 0}, "on_each_pair's_order": {"agree": 0, "disagree": 0, "too_close_to_tell": 3}, "mean_difference": 0.0, "mean_absolute_difference_as_percent_of_the_mean_size": 0.0, "mean_absolute_difference_in_changes_between_members_as_percent_of_their_mean_size": null}}}, {"quantity": "the lowest temperature at which the precursor by itself goes on depositing if its carbon can also become graphite with no barrier, in K", "methods_and_checks": ["Our own mean-field simulations of thermal ALD on one face of the film, every 25 °C from 50 to 650 °C, with rate constants from plane-wave DFT: rev-vdW-DF2's structures and vibrations, and each functional's single points. Doses are 10 Pa of the precursor for 2 s and 100 Pa of each co-reactant for 10 s. optB88-vdW is close kin to rev-vdW-DF2, and RPBE has no dispersion, which can give a molecule a false barrier to landing. The model has only the film's own surface and buries free carbon only where a quantity says so, so it can miss the decomposition that ends a real window. It assumes that by-products never return, so that an uphill cycle can run, that a dose of Si or B limits itself, and that just one layer of a compound film can react in a cycle, and mixes freely. It also assumes that H and a co-reactant's own species don't crowd the precursor's, though in DFT's layers they do. Many windows rest on that, so a note gives rev-vdW-DF2's value with shared crowding where it differs. Each cycle has its own list of steps, whose choice can change a carbon-bearing precursor's growth hundreds of times, and decide whether there is any. A full layer can jam, since a step's products need their whole size in it, which can give a false lack of growth. Growth can be very sensitive to those sizes: making one residue 7% smaller cut one cycle's a hundredfold, and giving fragments that differ only in H their own sizes, in place of one, moved some onsets by over 200 K, in several functionals alike. Growth counts as the film's where it's near its composition, the precursor doesn't go on depositing with its residues, and no one foreign solid stays favoured, with over one atom a nm² of its foreign elements on the face, through all the doses (in unlimited growth, the precursor's) of the last cycle, or of most of the last ones where they swing. One usually is after some dose, so a real film may be impure. Growth doesn't count as self-limited where a longer dose of the precursor, or of a co-reactant with Al or Zn, was found to raise the deposit steeply, to several layers. All four functionals put every checked deposition from a halide, a carbonyl or RuO4 too far uphill, by about half of its enthalpy's mean size, so a lack of growth, or etching, may be false even where they agree. This model missed our pass mark against published processes (70% of each outcome right, and temperatures within 50 K, better than guessing their median and 75% in order). So did an earlier version, whose cases guided its changes. It ran at its own doses, on flat faces, and is fitted to no case, but wasn't built blind to any. Growth counted, self-limited or not, at any temperature that the paper tried, unless one foreign solid stayed favoured. The figures are rev-vdW-DF2's. Its new cases are too few for a pass. Of 6 processes that grew the metal, it grew it in 3, but all of those are just old cases with one more dose. In 6 that grew an oxide or a nitride, it grew no metal, but nothing else either. For 7 precursors, its temperatures of decomposition were a mean 219 K from the published ones (42% of the absolute temperature; +162 K with its sign), or 120 K (23%; +40 K) if their carbon can become graphite, against 85 K for guessing their median. Many of the published ones are only upper bounds, and one is disputed. On the old cases, which are no test of the changes, it grew the metal in 19 of the 24 that did (RPBE in 4, and rev-vdW-DF2 in 2 if every adsorbate crowds every other), and wrongly in 3 of the 11 that didn't. It was off by 78 K (16%; +58 K) in 18 lowest reported temperatures of growth, against 47 K for guessing, and by 267 K (50%; +255 K) in 8 of decomposition, or 126 K (24%; +37 K) with graphite, against 86 K. Temperatures outside 50 to 650 °C count as those ends, and without graphite 9 of the 15 precursors didn't decompose below 650 °C. Most of the processes that grew the metal burn the ligands of Ru, Rh or Ir, and none confirms the model's growth from a chloride, or of a silicide or an aluminide. The model also missed our pass mark on published processes for Co, Cu, Ni, Pt, W and four nitrides, with no silicide or aluminide among them. They were listed beforehand, but the model was then changed after runs on closely related cycles, and a few weren't calculated. In rev-vdW-DF2 it grew the metal in 13 of 15 that did (7 if every adsorbate crowds every other, and 4 in RPBE), though two of those were only a Cu precursor's own decomposition. The count stayed at 13 until more of nitrogen's steps were added, which made it 14, but that came after these results had been seen, so the gain is no test. It grew the metal in just 2 of 12 more that had been set aside as poorer tests. It grew a conducting nitride in 2 of 10 that did, and only from 450 °C. Of 28 that gave an oxide, another nitride or nothing, it wrongly grew the conductor in 11 (4 with that crowding), and nothing in 14. With O₂ or O₃ as the only co-reactant, all 12 processes of Co, Cu, Ni and W really gave oxides, but it gave the metal in 7. It was off by a mean 122 K (23% of the absolute temperature; +89 K with its sign) in 11 lowest reported temperatures of growth, most of all on the nitrides, against 79 K for guessing their median. In 11 temperatures of decomposition, many only bounds and none on Cu or Ni, it was off by 264 K (51%; +264 K), or 135 K (26%; +84 K) with graphite, against 66 K. Those figures count as 650 °C the 2 that didn't grow below that, and the 7 that didn't decompose (1 with graphite)."], "members": [{"member": "Mo(110)", "note": "With shared crowding, 748 K. As the precursor lands, a ligand already lets go of much of its hold on the metal, so its binding includes that, and its first barriers aren't those of the whole molecule. Whether a search finds such a form is partly chance, and can make similar precursors' binding differ by over 2 eV. The precursor's carbon has no sink in the model's main runs, so any that stays shuts the face, and limits the growth by assumption. A lack of deposition by the precursor alone, or a window's upper end, is therefore no sign that it's stable. In the other limit, if its carbon can also become graphite with no barrier, which may be too easy, the precursor alone first goes on depositing at 525 °C in rev-vdW-DF2. Only bare C atoms and chains become graphite, so any other fragments can jam the face, and delay that by over 100 K. Near or below the simulated amounts of O*, DFT's layers rebuild the face or react, so their saturation is unsure, and a real face may go on reacting.", "rev-vdW-DF2": 798.0, "r²SCAN+rVV10": 873.0, "optB88-vdW": 823.0, "RPBE": 598.0}, {"member": "Mo(111)", "note": "No temperature can be given in RPBE. With shared crowding, 448 K. As the precursor lands, a ligand already lets go of much of its hold on the metal, so its binding includes that, and its first barriers aren't those of the whole molecule. Whether a search finds such a form is partly chance, and can make similar precursors' binding differ by over 2 eV. The precursor's carbon has no sink in the model's main runs, so any that stays shuts the face, and limits the growth by assumption. A lack of deposition by the precursor alone, or a window's upper end, is therefore no sign that it's stable. In the other limit, if its carbon can also become graphite with no barrier, which may be too easy, the precursor alone first goes on depositing at 150 °C in rev-vdW-DF2. Only bare C atoms and chains become graphite, so any other fragments can jam the face, and delay that by over 100 K. Near or below the simulated amounts of O*, DFT's layers rebuild the face or react, so their saturation is unsure, and a real face may go on reacting.", "rev-vdW-DF2": 423.0, "r²SCAN+rVV10": 423.0, "optB88-vdW": 423.0}, {"member": "Mo(321)", "note": "In the model all sites are alike, and each fragment and top has the best place that was found, so on this face every site can act as the step's edge, and the terraces have no paths of their own. As the precursor lands, a ligand already lets go of much of its hold on the metal, so its binding includes that, and its first barriers aren't those of the whole molecule. Whether a search finds such a form is partly chance, and can make similar precursors' binding differ by over 2 eV. The precursor's carbon has no sink in the model's main runs, so any that stays shuts the face, and limits the growth by assumption. A lack of deposition by the precursor alone, or a window's upper end, is therefore no sign that it's stable. In the other limit, if its carbon can also become graphite with no barrier, which may be too easy, the precursor alone first goes on depositing at 150 °C in rev-vdW-DF2. Only bare C atoms and chains become graphite, so any other fragments can jam the face, and delay that by over 100 K. Near or below the simulated amounts of C* and O*, DFT's layers rebuild the face or react, so their saturation is unsure, and a real face may go on reacting.", "rev-vdW-DF2": 423.0, "r²SCAN+rVV10": 448.0, "optB88-vdW": 423.0, "RPBE": 523.0}], "agreement": {"margin": 25.0, "all methods but RPBE": {"on_each_member's_sign": {"agree": 3, "disagree": 0}, "on_each_pair's_order": {"agree": 2, "disagree": 0, "too_close_to_tell": 1}}, "all methods": {"on_each_member's_sign": {"agree": 3, "disagree": 0}, "on_each_pair's_order": {"agree": 2, "disagree": 0, "too_close_to_tell": 1}}, "r²SCAN+rVV10 against rev-vdW-DF2": {"on_each_member's_sign": {"agree": 3, "disagree": 0}, "on_each_pair's_order": {"agree": 2, "disagree": 0, "too_close_to_tell": 1}, "mean_difference": 33.3, "mean_absolute_difference_as_percent_of_the_mean_size": 6.1, "mean_absolute_difference_in_changes_between_members_as_percent_of_their_mean_size": 20.0}, "optB88-vdW against rev-vdW-DF2": {"on_each_member's_sign": {"agree": 3, "disagree": 0}, "on_each_pair's_order": {"agree": 2, "disagree": 0, "too_close_to_tell": 1}, "mean_difference": 8.33, "mean_absolute_difference_as_percent_of_the_mean_size": 1.5, "mean_absolute_difference_in_changes_between_members_as_percent_of_their_mean_size": 6.7}, "RPBE against rev-vdW-DF2": {"on_each_member's_sign": {"agree": 2, "disagree": 0}, "on_each_pair's_order": {"agree": 1, "disagree": 0}, "mean_difference": -50.0, "mean_absolute_difference_as_percent_of_the_mean_size": 24.6, "mean_absolute_difference_in_changes_between_members_as_percent_of_their_mean_size": 80.0}}}, {"quantity": "the width of the film's window of self-limited growth up to 400 °C, in K (25 for each temperature in it)", "methods_and_checks": ["Our own mean-field simulations of thermal ALD on one face of the film, every 25 °C from 50 to 650 °C, with rate constants from plane-wave DFT: rev-vdW-DF2's structures and vibrations, and each functional's single points. Doses are 10 Pa of the precursor for 2 s and 100 Pa of each co-reactant for 10 s. optB88-vdW is close kin to rev-vdW-DF2, and RPBE has no dispersion, which can give a molecule a false barrier to landing. The model has only the film's own surface and buries free carbon only where a quantity says so, so it can miss the decomposition that ends a real window. It assumes that by-products never return, so that an uphill cycle can run, that a dose of Si or B limits itself, and that just one layer of a compound film can react in a cycle, and mixes freely. It also assumes that H and a co-reactant's own species don't crowd the precursor's, though in DFT's layers they do. Many windows rest on that, so a note gives rev-vdW-DF2's value with shared crowding where it differs. Each cycle has its own list of steps, whose choice can change a carbon-bearing precursor's growth hundreds of times, and decide whether there is any. A full layer can jam, since a step's products need their whole size in it, which can give a false lack of growth. Growth can be very sensitive to those sizes: making one residue 7% smaller cut one cycle's a hundredfold, and giving fragments that differ only in H their own sizes, in place of one, moved some onsets by over 200 K, in several functionals alike. Growth counts as the film's where it's near its composition, the precursor doesn't go on depositing with its residues, and no one foreign solid stays favoured, with over one atom a nm² of its foreign elements on the face, through all the doses (in unlimited growth, the precursor's) of the last cycle, or of most of the last ones where they swing. One usually is after some dose, so a real film may be impure. Growth doesn't count as self-limited where a longer dose of the precursor, or of a co-reactant with Al or Zn, was found to raise the deposit steeply, to several layers. All four functionals put every checked deposition from a halide, a carbonyl or RuO4 too far uphill, by about half of its enthalpy's mean size, so a lack of growth, or etching, may be false even where they agree. This model missed our pass mark against published processes (70% of each outcome right, and temperatures within 50 K, better than guessing their median and 75% in order). So did an earlier version, whose cases guided its changes. It ran at its own doses, on flat faces, and is fitted to no case, but wasn't built blind to any. Growth counted, self-limited or not, at any temperature that the paper tried, unless one foreign solid stayed favoured. The figures are rev-vdW-DF2's. Its new cases are too few for a pass. Of 6 processes that grew the metal, it grew it in 3, but all of those are just old cases with one more dose. In 6 that grew an oxide or a nitride, it grew no metal, but nothing else either. For 7 precursors, its temperatures of decomposition were a mean 219 K from the published ones (42% of the absolute temperature; +162 K with its sign), or 120 K (23%; +40 K) if their carbon can become graphite, against 85 K for guessing their median. Many of the published ones are only upper bounds, and one is disputed. On the old cases, which are no test of the changes, it grew the metal in 19 of the 24 that did (RPBE in 4, and rev-vdW-DF2 in 2 if every adsorbate crowds every other), and wrongly in 3 of the 11 that didn't. It was off by 78 K (16%; +58 K) in 18 lowest reported temperatures of growth, against 47 K for guessing, and by 267 K (50%; +255 K) in 8 of decomposition, or 126 K (24%; +37 K) with graphite, against 86 K. Temperatures outside 50 to 650 °C count as those ends, and without graphite 9 of the 15 precursors didn't decompose below 650 °C. Most of the processes that grew the metal burn the ligands of Ru, Rh or Ir, and none confirms the model's growth from a chloride, or of a silicide or an aluminide. The model also missed our pass mark on published processes for Co, Cu, Ni, Pt, W and four nitrides, with no silicide or aluminide among them. They were listed beforehand, but the model was then changed after runs on closely related cycles, and a few weren't calculated. In rev-vdW-DF2 it grew the metal in 13 of 15 that did (7 if every adsorbate crowds every other, and 4 in RPBE), though two of those were only a Cu precursor's own decomposition. The count stayed at 13 until more of nitrogen's steps were added, which made it 14, but that came after these results had been seen, so the gain is no test. It grew the metal in just 2 of 12 more that had been set aside as poorer tests. It grew a conducting nitride in 2 of 10 that did, and only from 450 °C. Of 28 that gave an oxide, another nitride or nothing, it wrongly grew the conductor in 11 (4 with that crowding), and nothing in 14. With O₂ or O₃ as the only co-reactant, all 12 processes of Co, Cu, Ni and W really gave oxides, but it gave the metal in 7. It was off by a mean 122 K (23% of the absolute temperature; +89 K with its sign) in 11 lowest reported temperatures of growth, most of all on the nitrides, against 79 K for guessing their median. In 11 temperatures of decomposition, many only bounds and none on Cu or Ni, it was off by 264 K (51%; +264 K), or 135 K (26%; +84 K) with graphite, against 66 K. Those figures count as 650 °C the 2 that didn't grow below that, and the 7 that didn't decompose (1 with graphite)."], "members": [{"member": "Mo(110)", "note": "As the precursor lands, a ligand already lets go of much of its hold on the metal, so its binding includes that, and its first barriers aren't those of the whole molecule. Whether a search finds such a form is partly chance, and can make similar precursors' binding differ by over 2 eV. The precursor's carbon has no sink in the model's main runs, so any that stays shuts the face, and limits the growth by assumption. A lack of deposition by the precursor alone, or a window's upper end, is therefore no sign that it's stable. In the other limit, if its carbon can also become graphite with no barrier, which may be too easy, the precursor alone first goes on depositing at 525 °C in rev-vdW-DF2. Only bare C atoms and chains become graphite, so any other fragments can jam the face, and delay that by over 100 K. At 375 °C in r²SCAN+rVV10, where no growth is given, Mo starts to deposit within 200 more cycles, though perhaps not as the pure film. A functional was run so long at one temperature at most, so growth may start late at others too. Near or below the simulated amounts of O*, DFT's layers rebuild the face or react, so their saturation is unsure, and a real face may go on reacting.", "rev-vdW-DF2": 0.0, "r²SCAN+rVV10": 0.0, "optB88-vdW": 0.0, "RPBE": 50.0}, {"member": "Mo(111)", "note": "As the precursor lands, a ligand already lets go of much of its hold on the metal, so its binding includes that, and its first barriers aren't those of the whole molecule. Whether a search finds such a form is partly chance, and can make similar precursors' binding differ by over 2 eV. The precursor's carbon has no sink in the model's main runs, so any that stays shuts the face, and limits the growth by assumption. A lack of deposition by the precursor alone, or a window's upper end, is therefore no sign that it's stable. In the other limit, if its carbon can also become graphite with no barrier, which may be too easy, the precursor alone first goes on depositing at 150 °C in rev-vdW-DF2. Only bare C atoms and chains become graphite, so any other fragments can jam the face, and delay that by over 100 K. At 175 to 200 °C in rev-vdW-DF2; 200 to 275 °C in r²SCAN+rVV10; 175 °C in optB88-vdW the cycles don't settle, but swing, and their mean is given. Such swings need the model's uniform layer, and may not be real. Near or below the simulated amounts of O*, DFT's layers rebuild the face or react, so their saturation is unsure, and a real face may go on reacting.", "rev-vdW-DF2": 0.0, "r²SCAN+rVV10": 0.0, "optB88-vdW": 0.0, "RPBE": 25.0}, {"member": "Mo(321)", "note": "With shared crowding, 0 K. The precursor's own deposition leaves 75 K of rev-vdW-DF2's window if its carbon can also become graphite with no barrier. At 375 °C rev-vdW-DF2 favours solid C after Mo(CH2CHCH2)Cp(CO)2, by 0.56 eV an atom; and MoO2 after HCOOH, by 0.59 eV an atom. The model keeps such atoms on top, for another dose to remove, so a real film may be less pure, or that solid. In the model all sites are alike, and each fragment and top has the best place that was found, so on this face every site can act as the step's edge, and the terraces have no paths of their own. As the precursor lands, a ligand already lets go of much of its hold on the metal, so its binding includes that, and its first barriers aren't those of the whole molecule. Whether a search finds such a form is partly chance, and can make similar precursors' binding differ by over 2 eV. The precursor's carbon has no sink in the model's main runs, so any that stays shuts the face, and limits the growth by assumption. A lack of deposition by the precursor alone, or a window's upper end, is therefore no sign that it's stable. In the other limit, if its carbon can also become graphite with no barrier, which may be too easy, the precursor alone first goes on depositing at 150 °C in rev-vdW-DF2. Only bare C atoms and chains become graphite, so any other fragments can jam the face, and delay that by over 100 K. At 325 °C in optB88-vdW, where no growth is given, Mo starts to deposit within 200 more cycles, though perhaps not as the pure film. A functional was run so long at one temperature at most, so growth may start late at others too. Near or below the simulated amounts of C* and O*, DFT's layers rebuild the face or react, so their saturation is unsure, and a real face may go on reacting.", "rev-vdW-DF2": 100.0, "r²SCAN+rVV10": 75.0, "optB88-vdW": 75.0, "RPBE": 0.0}], "agreement": {"margin": 25.0, "all methods but RPBE": {"on_each_member's_sign": {"agree": 1, "disagree": 0, "too_close_to_tell": 2}, "on_each_pair's_order": {"agree": 2, "disagree": 0, "too_close_to_tell": 1}}, "all methods": {"on_each_member's_sign": {"agree": 0, "disagree": 0, "too_close_to_tell": 3}, "on_each_pair's_order": {"agree": 0, "disagree": 1, "too_close_to_tell": 2}}, "r²SCAN+rVV10 against rev-vdW-DF2": {"on_each_member's_sign": {"agree": 1, "disagree": 0, "too_close_to_tell": 2}, "on_each_pair's_order": {"agree": 2, "disagree": 0, "too_close_to_tell": 1}, "mean_difference": -8.33, "mean_absolute_difference_as_percent_of_the_mean_size": 25.0, "mean_absolute_difference_in_changes_between_members_as_percent_of_their_mean_size": 25.0}, "optB88-vdW against rev-vdW-DF2": {"on_each_member's_sign": {"agree": 1, "disagree": 0, "too_close_to_tell": 2}, "on_each_pair's_order": {"agree": 2, "disagree": 0, "too_close_to_tell": 1}, "mean_difference": -8.33, "mean_absolute_difference_as_percent_of_the_mean_size": 25.0, "mean_absolute_difference_in_changes_between_members_as_percent_of_their_mean_size": 25.0}, "RPBE against rev-vdW-DF2": {"on_each_member's_sign": {"agree": 0, "disagree": 0, "too_close_to_tell": 3}, "on_each_pair's_order": {"agree": 0, "disagree": 1, "too_close_to_tell": 2}, "mean_difference": -8.33, "mean_absolute_difference_as_percent_of_the_mean_size": 175.0, "mean_absolute_difference_in_changes_between_members_as_percent_of_their_mean_size": 150.0}}}]}